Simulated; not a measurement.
{"series": "Single impacts of He at 25 eV on bare monoclinic HfO₂(-111), along the normal", "what_changes": "the aim", "about": "These values are gathered from the members' own records, and the series may have further members that aren't given here. A pair of members is compared in the methods that have both. The methods disagree on it if two put it in opposite orders, each by more than any stated margin, and it's otherwise too close to tell if one is within that margin. Signs are counted likewise. A percentage is null where the mean size is within the margin. Agreement between methods doesn't show that they're right.", "quantities": [{"quantity": "the projectile's greatest depth beneath the host's highest atom, in Å", "methods_and_checks": ["Each value is from one trajectory of a neutral atom into a slab at rest, by Born–Oppenheimer dynamics in VASP in the functional that is named. It hasn't been checked against measurements."], "members": [{"member": "a point 0.1 Å from the highest Hf atom", "r²SCAN": -0.1}, {"member": "point 1 of an evenly scattered sequence", "note": "Its own record lists a doubt.", "r²SCAN": 3.48}]}, {"quantity": "the greatest kinetic energy of any of the slab's atoms, in eV", "methods_and_checks": ["Each value is from one trajectory of a neutral atom into a slab at rest, by Born–Oppenheimer dynamics in VASP in the functional that is named. It hasn't been checked against measurements."], "members": [{"member": "a point 0.1 Å from the highest Hf atom", "r²SCAN": 2.01}, {"member": "point 1 of an evenly scattered sequence", "note": "Its own record lists a doubt.", "r²SCAN": 3.18}]}, {"quantity": "the potential energy at the step with the greatest force on the projectile, in eV", "methods_and_checks": ["Single points in VASP on structures from one r²SCAN trajectory for each member, counted from the slab at rest and the projectile far away. All the methods share those structures, and what an impact leaves is partly chance, so their agreement doesn't make a jump between members a trend. No such energy has been checked against a measurement."], "members": [{"member": "a point 0.1 Å from the highest Hf atom", "r²SCAN": 24.47, "r²SCAN+rVV10": 24.43, "PBEsol": 23.99, "RPBE": 24.84}, {"member": "point 1 of an evenly scattered sequence", "note": "Its own record lists a doubt.", "r²SCAN": 16.11, "r²SCAN+rVV10": 16.05, "PBEsol": 15.53, "RPBE": 16.53}], "agreement": {"margin": 0.2, "all methods": {"on_each_member's_sign": {"agree": 2, "disagree": 0}, "on_each_pair's_order": {"agree": 1, "disagree": 0}}, "r²SCAN+rVV10 against r²SCAN": {"on_each_member's_sign": {"agree": 2, "disagree": 0}, "on_each_pair's_order": {"agree": 1, "disagree": 0}, "mean_difference": -0.05, "mean_absolute_difference_as_percent_of_the_mean_size": 0.2, "mean_absolute_difference_in_changes_between_members_as_percent_of_their_mean_size": 0.2}, "PBEsol against r²SCAN": {"on_each_member's_sign": {"agree": 2, "disagree": 0}, "on_each_pair's_order": {"agree": 1, "disagree": 0}, "mean_difference": -0.53, "mean_absolute_difference_as_percent_of_the_mean_size": 2.6, "mean_absolute_difference_in_changes_between_members_as_percent_of_their_mean_size": 1.2}, "RPBE against r²SCAN": {"on_each_member's_sign": {"agree": 2, "disagree": 0}, "on_each_pair's_order": {"agree": 1, "disagree": 0}, "mean_difference": 0.395, "mean_absolute_difference_as_percent_of_the_mean_size": 1.9, "mean_absolute_difference_in_changes_between_members_as_percent_of_their_mean_size": 0.6}}}]}